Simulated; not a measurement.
{"material": "P4₂/mnm IrO₂(110) on I4/mmm Ba₂SnO₄(001)", "family": "metals on semiconductors and insulators", "design": {"substrate": "Ba2SnO4", "film": "IrO2", "fit": 1}, "method": "One abrupt interface between two stoichiometric slabs in vacuum, at 0 K, with the film strained to the substrate. Indices are on the axes of each space group's standard setting. Each crystal was relaxed beforehand in r²SCAN+rVV10 in VASP. The learned potential PET-MAD ranked its faces and endings, and with D3 chose the arrangement, and but for magnetic metals and some other magnets set the film's thinning and inner displacements and each slab's far face, which DFT holds as they are. r²SCAN+rVV10 in our DFT code (PAW, 480 eV, dipole correction) relaxed up to 6 Å on each side of the interface, and the same atoms of each slab alone, for up to three pairs of endings. The values are those of the pair with the highest work of separation less the cost of its two cuts, which is the potential's less what the bare slabs gain in DFT. Band edges are those of the unstrained bulk crystals in HSE06, plus any spin–orbit shift from r²SCAN in VASP, lined up by the atoms' potentials in each slab's middle, and followed to the interface along any field there.", "check_against_measurements": {"summary": "The barriers were compared with published measurements on 249 pairs, whatever face was measured and with a pair's two barriers related by its measured gap, and were 0.45 eV off for electrons and 0.53 for holes (root mean square), with the largest misses on wide gaps. Their differences between two substrates under one metal beat predicting none, though for electrons only narrowly without the gaps of over 5 eV, but those between two metals on one substrate didn't: they were 0.44 eV off against 0.38, though 70% of those measured at 0.2 eV or more had the right sign. The works were compared with those of 62 pairs, mostly from liquid drops on ceramics or glass and then raised by 28% (the median by which the solid metals' calculated surface energies exceed their liquids' measured surface tensions), and were 0.76 J/m² too high on average, most of all on nitrides, SiC and diamond, and their differences were worse than predicting none (1.04 against 0.54 J/m²). The dipole is unchecked. Where two metals' barriers were calculated to differ by 0.65 eV or more, the measured difference was typically a third of that, so a ranking of metals is the calculation's, and may not hold in real contacts. The 25 electron barriers that were calculated at 0.6 eV or less, with 1.5 eV or more for holes, were 0.5 eV too low on average. About a fifth of the library was added after this comparison: most of its magnets, ordered alloys and semimetals, every crystal of over 24 atoms, and those with Pr, Nd or a noble gas. Eleven electron barriers with those metals, seven of them Cr's, were then 0.77 eV off, or 0.43 without Cr on BN, which was 2.2 eV too low. Three more were stopped unfinished.", "properties": {"electron barrier": {"bar": "missed, with an error in a change of substrate of 0.63 eV, against a bar of 0.40 and 1.31 for predicting no change", "least_change_taken_as_resolved": "0.65 eV"}, "hole barrier": {"bar": "missed, with an error in a change of substrate of 0.80 eV, against a bar of 0.40 and 1.71 for predicting no change", "least_change_taken_as_resolved": "0.8 eV"}}, "failed": {"a barrier's change between two metals on one substrate": "an error of 0.44 eV, against a bar of 0.40 and 0.38 for predicting no change", "work of separation": "an error in a change of 1.04 J/m², against a bar of 0.45 and 0.54 for predicting no change"}}, "known_limit": "Against measurements of liquid metals on crystals with a gap, this method's works of separation did worse than predicting no change. They are those of ideal, clean faces, and can be many times the measured ones, above all on diamond, SiC and nitrides. Our DFT code often warns that a k-mesh, which is shifted off Γ, lacks the crystal's symmetry. For 107 bulk crystals with that warning, the HSE06 gaps were within 0.1 eV of VASP's. Its effect on the slabs is untested.", "warnings": ["Nothing tests how far the two crystals would react in time, or whether this interface could be grown. Other faces, endings or oxygen contents can give very different values."], "caution": "Some of these results are doubtful; see the notes after them.", "substrate": {"formula": "Ba2SnO4", "space_group": "I4/mmm", "lattice_lengths_A": [4.144, 4.144, 13.277], "face": "(001)", "cells_in_the_ending": 1, "outer_planes_before_relaxing": "BaO, SnO₂ at 2.1 Å", "on_the_relaxed_bare_face": "each element's outermost atom lies at a depth of 0.0 Å for O, 0.1 Å for Ba and 2.0 Å for Sn", "hse06_gap_eV": 4.42, "r2scan_rvv10_gap_without_spin_orbit_coupling_eV": 3.47, "spin_orbit_coupling_included": true, "bare_ionisation_energy_eV": 4.86, "bare_electron_affinity_eV": 0.44}, "film": {"formula": "IrO2", "space_group": "P4_2/mnm", "lattice_lengths_A": [4.47, 4.47, 3.159], "face": "(110)", "cells_in_the_ending": 1, "outer_planes_before_relaxing": "O, Ir₂O₂ at 1.2 Å, O at 2.4 Å", "on_the_relaxed_bare_face": "each element's outermost atom lies at a depth of 0.0 Å for O and 1.1 Å for Ir", "note": "The lattice lengths are the unstrained crystal's, and the bare levels the strained film's.", "bare_work_function_eV": 6.16}, "fit": "4 cells of IrO₂(110) on 5 of Ba₂SnO₄(001), with [1-1-2] along [2-10], in 85.9 Å² and 201 atoms; the film is strained by +3.7% and +3.6% in the plane and −1.4% along its normal", "values": {"electron_barrier_eV": 1.93, "hole_barrier_eV": 2.49, "work_of_separation_J_per_m2": 1.29, "shortest_distance_across_A": 1.91, "interface_dipole_eV": 3.79}, "standard_errors": {}, "definitions": {"electron_barrier_eV": "The substrate's conduction edge less the Fermi level.", "hole_barrier_eV": "The Fermi level less the substrate's valence edge.", "work_of_separation_J_per_m2": "The energy to part the interface into two relaxed slabs, with the film still strained.", "shortest_distance_across_A": "The shortest distance between an atom of the substrate and one of the film.", "interface_dipole_eV": "How far joining raises the film's levels against the substrate's, from where a common vacuum level puts them."}, "search": ["the learned potential PET-MAD, with D3's dispersion, relaxed 32 placings, and has a work of separation of 1.18 J/m² for this one", "Ba₂SnO₄ ends, before relaxing and in one cell of its face, in BaO, SnO₂ at 2.1 Å", "IrO₂ ends, before relaxing and in one cell of its face, in O, Ir₂O₂ at 1.2 Å, O at 2.4 Å"], "other_endings": [], "bonding": "shortest distance across 1.91 Å (Ir–O, the film's atom first); contacts within 1.17 times their covalent radii and 0.7 Å of both atoms' shortest: Ir–O 2.3 per nm² at 1.91–1.92 Å, O–Ba 12.8 per nm² at 2.55–3.28 Å, Ir–Ba 3.5 per nm² at 3.21–3.33 Å", "structure": {"cell_A": [[4.144, 8.288, 0.0], [-8.288, 4.144, 0.0], [0.0, 0.0, 44.8]], "symbols": "O Ba Sn O O Ba O O Ba Sn O O Ba O O Ba Sn O O Ba O O Ba Sn O O Ba O O Ba Sn O O Ba O O Ba Sn O O Ba O O Ba Sn O O Ba O O Ba Sn O O Ba O O Ba Sn O O Ba O O Ba Sn O O Ba O O Ba Sn O O Ba O O Ba Sn O O Ba O O Ba Sn O O Ba O O Ba Sn O O Ba O O Ba Sn O O Ba O O Ir Ir O O O O Ir Ir O O O O Ir Ir O O O O Ir Ir O O O O Ir Ir O O O O Ir Ir O O O O Ir Ir O O O O Ir Ir O O O O Ir Ir O O O O Ir Ir O O O O Ir Ir O O O O Ir Ir O O O O Ir Ir O O O O Ir Ir O O O O Ir Ir O O O O Ir Ir O O O", "substrate_atoms": 105, "positions_from_the_learned_potential_A": [[-4.15, 4.15, 6.81], [-2.07, 6.22, 6.91], [-4.15, 4.14, 8.85], [-2.07, 4.14, 8.85], [-4.15, 6.22, 8.85], [-2.08, 6.22, 10.8], [-4.14, 4.15, 10.92], [-2.07, 6.22, 13.42], [-4.14, 4.14, 13.54], [-2.07, 6.22, 15.49], [-4.14, 6.22, 15.49], [-2.07, 4.14, 15.49], [-0.0, 8.29, 17.43], [-2.07, 6.22, 17.56], [-4.07, 4.07, 20.0], [-2.07, 6.21, 20.21], [-4.14, 4.1, 21.99], [-2.14, 4.12, 22.36], [-4.13, 6.11, 22.29], [-2.05, 6.21, 24.27], [0.42, 8.64, 25.42], [-4.15, 8.29, 6.81], [-2.07, 10.36, 6.91], [-4.15, 8.29, 8.85], [-2.07, 8.29, 8.85], [-4.15, 10.36, 8.85], [-2.08, 10.36, 10.8], [-4.14, 8.29, 10.92], [-2.07, 10.36, 13.42], [-4.14, 8.29, 13.54], [-2.07, 10.36, 15.49], [-4.14, 10.36, 15.49], [-2.07, 8.29, 15.49], [-4.14, 4.14, 17.43], [-2.07, 10.36, 17.56], [-3.98, 8.17, 20.1], [-2.15, 10.33, 20.2], [-4.18, 8.26, 22.16], [-2.0, 8.3, 22.35], [-4.17, 10.35, 22.0], [-2.14, 10.24, 24.41], [-4.61, 3.75, 25.43], [-0.0, 0.0, 6.81], [-6.22, 6.22, 6.91], [4.14, 8.29, 8.85], [-6.22, 4.14, 8.85], [-0.0, 2.07, 8.85], [-6.22, 6.22, 10.8], [-0.0, 0.0, 10.92], [-6.22, 6.22, 13.42], [-8.29, 4.14, 13.54], [-6.22, 6.22, 15.49], [0.0, 2.07, 15.49], [-6.22, 4.14, 15.49], [-4.14, 8.29, 17.43], [-6.22, 6.22, 17.56], [-0.0, 0.0, 20.06], [-6.22, 6.21, 20.2], [-4.15, 12.43, 22.11], [-6.14, 4.11, 22.17], [0.03, 2.08, 22.02], [-6.48, 6.13, 24.34], [-4.34, 8.35, 24.12], [-0.0, 4.15, 6.81], [2.07, 6.22, 6.91], [-0.0, 4.14, 8.85], [2.07, 4.14, 8.85], [-0.0, 6.22, 8.85], [2.07, 6.22, 10.8], [-0.0, 4.15, 10.92], [2.07, 6.22, 13.42], [0.0, 4.14, 13.54], [2.07, 6.22, 15.49], [0.0, 6.22, 15.49], [-6.22, 8.29, 15.49], [4.14, 8.29, 17.43], [2.07, 6.22, 17.56], [-0.17, 4.24, 20.11], [2.07, 6.22, 20.2], [0.04, 4.16, 22.16], [-6.22, 8.28, 21.83], [-0.01, 6.31, 22.28], [2.33, 6.29, 24.34], [-4.13, 12.42, 24.06], [-0.0, 8.29, 6.81], [-2.07, 2.07, 6.91], [-0.0, 8.29, 8.85], [2.07, 8.29, 8.85], [-4.15, 2.07, 8.85], [-2.08, 2.07, 10.8], [-0.0, 8.29, 10.92], [-2.07, 2.07, 13.42], [0.0, 8.29, 13.54], [-2.07, 2.07, 15.49], [-4.14, 2.07, 15.49], [2.07, 8.29, 15.49], [-0.0, 4.14, 17.43], [-2.07, 2.07, 17.56], [-0.06, 8.37, 20.0], [-2.0, 2.09, 20.2], [-0.0, 8.33, 21.99], [2.0, 8.32, 22.19], [-0.0, 10.36, 22.4], [-2.04, 2.17, 24.42], [0.2, 4.1, 24.12], [-4.69, 3.6, 37.99], [-1.59, 4.63, 36.79], [-0.03, 10.33, 36.89], [-2.24, 2.69, 36.92], [0.11, 3.47, 36.92], [-4.7, 3.6, 35.66], [-1.59, 4.62, 34.89], [-4.7, 3.59, 33.73], [-1.07, 3.07, 33.72], [0.86, 3.72, 33.73], [-3.0, 2.43, 33.73], [-1.59, 4.63, 32.54], [-4.69, 3.59, 31.77], [-1.59, 4.63, 30.6], [-0.03, 10.32, 30.56], [-2.25, 2.68, 30.59], [0.11, 3.47, 30.61], [-4.69, 3.57, 29.34], [-1.59, 4.63, 28.68], [-4.68, 3.62, 27.32], [-1.04, 3.09, 27.49], [0.87, 3.73, 27.46], [-2.98, 2.41, 27.3], [-1.62, 4.61, 26.34], [0.49, 8.78, 37.99], [-0.55, 1.53, 36.79], [1.0, 7.22, 36.89], [2.94, 7.87, 36.92], [-7.15, 4.51, 36.92], [0.48, 8.78, 35.66], [-0.56, 1.52, 34.89], [0.48, 8.77, 33.73], [4.11, 8.25, 33.72], [-6.4, 4.75, 33.73], [2.18, 7.61, 33.73], [-0.55, 1.52, 32.54], [0.49, 8.77, 31.77], [-0.55, 1.52, 30.6], [1.0, 7.24, 30.58], [2.93, 7.87, 30.6], [-7.14, 4.49, 30.6], [0.48, 8.79, 29.34], [-0.52, 1.53, 28.66], [0.47, 8.75, 27.31], [4.12, 8.26, 27.46], [-6.38, 4.76, 27.37], [2.17, 7.61, 27.36], [-0.41, 1.58, 26.32], [1.52, 5.67, 37.99], [-3.66, 10.85, 36.79], [2.04, 4.11, 36.89], [-4.31, 8.9, 36.92], [-1.97, 9.68, 36.92], [1.52, 5.67, 35.66], [-3.67, 10.84, 34.89], [1.52, 5.66, 33.73], [-3.14, 9.29, 33.72], [-1.22, 9.93, 33.73], [-5.07, 8.65, 33.73], [-3.66, 10.84, 32.54], [1.52, 5.66, 31.77], [-3.66, 10.84, 30.6], [2.04, 4.11, 30.6], [-4.32, 8.89, 30.6], [-1.96, 9.68, 30.59], [1.55, 5.69, 29.45], [-3.69, 10.84, 28.66], [1.5, 5.66, 27.55], [-3.17, 9.28, 27.49], [-1.22, 9.96, 27.29], [-5.08, 8.64, 27.46], [-3.79, 10.79, 26.32], [-5.73, 6.7, 37.99], [-2.62, 7.74, 36.79], [-5.21, 5.15, 36.89], [-3.28, 5.79, 36.92], [-0.93, 6.58, 36.92], [-5.73, 6.7, 35.66], [-2.63, 7.73, 34.89], [-5.73, 6.7, 33.73], [-2.11, 6.18, 33.72], [-0.18, 6.82, 33.73], [-4.03, 5.54, 33.73], [-2.62, 7.74, 32.54], [-5.73, 6.7, 31.77], [-2.63, 7.73, 30.6], [-5.21, 5.11, 30.58], [-3.29, 5.78, 30.6], [-0.92, 6.58, 30.6], [-5.78, 6.67, 29.45], [-2.61, 7.74, 28.68], [-5.71, 6.71, 27.55], [-2.1, 6.18, 27.5], [-0.18, 6.8, 27.41], [-4.03, 5.56, 27.43], [-2.59, 7.75, 26.34]], "relaxed_positions_A": [[-4.15, 4.15, 6.81], [-2.07, 6.22, 6.91], [-4.15, 4.14, 8.85], [-2.07, 4.14, 8.85], [-4.15, 6.22, 8.85], [-2.08, 6.22, 10.8], [-4.14, 4.15, 10.92], [-2.07, 6.22, 13.42], [-4.14, 4.14, 13.54], [-2.07, 6.22, 15.49], [-4.14, 6.22, 15.49], [-2.07, 4.14, 15.49], [0.0, 8.29, 17.43], [-2.07, 6.22, 17.56], [-4.08, 4.06, 20.0], [-2.07, 6.21, 20.23], [-4.15, 4.1, 21.99], [-2.16, 4.12, 22.34], [-4.13, 6.12, 22.25], [-2.05, 6.21, 24.28], [0.42, 8.63, 25.41], [-4.15, 8.29, 6.81], [-2.07, 10.36, 6.91], [-4.15, 8.29, 8.85], [-2.07, 8.29, 8.85], [-4.15, 10.36, 8.85], [-2.08, 10.36, 10.8], [-4.14, 8.29, 10.92], [-2.07, 10.36, 13.42], [-4.14, 8.29, 13.54], [-2.07, 10.36, 15.49], [-4.14, 10.36, 15.49], [-2.07, 8.29, 15.49], [-4.14, 4.14, 17.43], [-2.07, 10.36, 17.56], [-3.97, 8.18, 20.11], [-2.14, 10.33, 20.21], [-4.18, 8.26, 22.17], [-1.99, 8.3, 22.34], [-4.18, 10.35, 22.01], [-2.1, 10.22, 24.43], [-4.6, 3.76, 25.42], [-0.0, 0.0, 6.81], [-6.22, 6.22, 6.91], [4.14, 8.29, 8.85], [-6.22, 4.14, 8.85], [-0.0, 2.07, 8.85], [-6.22, 6.22, 10.8], [-0.0, 0.0, 10.92], [-6.22, 6.22, 13.42], [-8.29, 4.14, 13.54], [-6.22, 6.22, 15.49], [0.0, 2.07, 15.49], [-6.22, 4.14, 15.49], [-4.14, 8.29, 17.43], [-6.22, 6.22, 17.56], [-0.01, 0.0, 20.06], [-6.22, 6.21, 20.22], [-4.15, 12.43, 22.11], [-6.14, 4.11, 22.16], [0.03, 2.07, 22.03], [-6.54, 6.12, 24.38], [-4.34, 8.33, 24.12], [-0.0, 4.15, 6.81], [2.07, 6.22, 6.91], [-0.0, 4.14, 8.85], [2.07, 4.14, 8.85], [-0.0, 6.22, 8.85], [2.07, 6.22, 10.8], [-0.0, 4.15, 10.92], [2.07, 6.22, 13.42], [0.0, 4.14, 13.54], [2.07, 6.22, 15.49], [0.0, 6.22, 15.49], [-6.22, 8.29, 15.49], [4.14, 8.29, 17.43], [2.07, 6.22, 17.56], [-0.18, 4.24, 20.11], [2.07, 6.22, 20.22], [0.04, 4.16, 22.17], [-6.22, 8.28, 21.82], [-0.01, 6.31, 22.24], [2.38, 6.31, 24.38], [-4.14, 12.42, 24.06], [-0.0, 8.29, 6.81], [-2.07, 2.07, 6.91], [-0.0, 8.29, 8.85], [2.07, 8.29, 8.85], [-4.15, 2.07, 8.85], [-2.08, 2.07, 10.8], [-0.0, 8.29, 10.92], [-2.07, 2.07, 13.42], [0.0, 8.29, 13.54], [-2.07, 2.07, 15.49], [-4.14, 2.07, 15.49], [2.07, 8.29, 15.49], [0.0, 4.14, 17.43], [-2.07, 2.07, 17.56], [-0.06, 8.37, 20.0], [-2.0, 2.1, 20.21], [0.0, 8.32, 21.99], [2.0, 8.31, 22.18], [-0.0, 10.36, 22.37], [-2.08, 2.19, 24.44], [0.19, 4.11, 24.12], [-4.69, 3.6, 37.95], [-1.59, 4.64, 36.75], [-0.03, 10.33, 36.85], [-2.24, 2.69, 36.88], [0.11, 3.47, 36.88], [-4.69, 3.6, 35.62], [-1.59, 4.63, 34.85], [-4.69, 3.6, 33.69], [-1.07, 3.08, 33.69], [0.86, 3.72, 33.69], [-2.99, 2.44, 33.69], [-1.59, 4.63, 32.5], [-4.69, 3.59, 31.73], [-1.58, 4.63, 30.57], [-0.03, 10.33, 30.53], [-2.24, 2.69, 30.56], [0.11, 3.48, 30.56], [-4.7, 3.58, 29.34], [-1.59, 4.63, 28.66], [-4.67, 3.62, 27.33], [-1.04, 3.09, 27.48], [0.87, 3.74, 27.43], [-2.98, 2.41, 27.33], [-1.62, 4.62, 26.32], [0.49, 8.78, 37.95], [-0.55, 1.53, 36.75], [1.01, 7.23, 36.85], [2.94, 7.87, 36.88], [-7.14, 4.51, 36.88], [0.48, 8.78, 35.62], [-0.56, 1.52, 34.85], [0.48, 8.78, 33.69], [4.11, 8.26, 33.69], [-6.4, 4.76, 33.69], [2.18, 7.62, 33.69], [-0.55, 1.52, 32.5], [0.49, 8.77, 31.73], [-0.54, 1.53, 30.56], [1.0, 7.25, 30.55], [2.94, 7.88, 30.56], [-7.14, 4.49, 30.56], [0.49, 8.79, 29.33], [-0.52, 1.53, 28.63], [0.48, 8.75, 27.32], [4.12, 8.26, 27.45], [-6.37, 4.76, 27.38], [2.17, 7.62, 27.38], [-0.43, 1.58, 26.29], [1.53, 5.67, 37.95], [-3.66, 10.85, 36.75], [2.04, 4.12, 36.85], [-4.31, 8.91, 36.88], [-1.96, 9.69, 36.88], [1.52, 5.67, 35.62], [-3.66, 10.84, 34.85], [1.52, 5.67, 33.69], [-3.14, 9.29, 33.69], [-1.22, 9.94, 33.69], [-5.07, 8.65, 33.69], [-3.66, 10.85, 32.5], [1.52, 5.67, 31.73], [-3.66, 10.85, 30.56], [2.04, 4.11, 30.58], [-4.32, 8.89, 30.56], [-1.97, 9.69, 30.56], [1.61, 5.71, 29.42], [-3.68, 10.84, 28.63], [1.5, 5.66, 27.52], [-3.16, 9.28, 27.48], [-1.22, 9.96, 27.33], [-5.07, 8.64, 27.43], [-3.76, 10.79, 26.29], [-5.73, 6.71, 37.95], [-2.62, 7.75, 36.75], [-5.21, 5.15, 36.85], [-3.28, 5.8, 36.88], [-0.93, 6.58, 36.88], [-5.73, 6.71, 35.62], [-2.63, 7.74, 34.85], [-5.73, 6.7, 33.69], [-2.1, 6.18, 33.69], [-0.18, 6.83, 33.69], [-4.03, 5.54, 33.69], [-2.62, 7.74, 32.5], [-5.73, 6.7, 31.73], [-2.62, 7.74, 30.57], [-5.21, 5.12, 30.55], [-3.28, 5.79, 30.56], [-0.92, 6.58, 30.56], [-5.82, 6.66, 29.43], [-2.61, 7.74, 28.66], [-5.7, 6.72, 27.53], [-2.1, 6.19, 27.5], [-0.17, 6.8, 27.41], [-4.03, 5.57, 27.42], [-2.58, 7.75, 26.32]], "largest_force_eV_per_A": 0.043}, "notes_on_the_results": {"warnings": ["The joined cell has rearranged, moving an atom of O in Ba₂SnO₄ by 1.4 Å, and another search could end elsewhere.", "The crystals have begun to react or mix, and the values include that. These atoms have lost at least half of their shortest bonds to their own crystal, and are bonded to the other: 2 O of Ba₂SnO₄ (from Sn to Ir)."]}, "run_times": ["structure search with the learned potential PET-MAD and D3 (201 atoms): 854 s on 16 vCPUs (AMD EPYC).", "r²SCAN+rVV10 potentials and edges of a bulk crystal in our DFT code (7 atoms): 5 s on 16 vCPUs (AMD EPYC).", "HSE06 band edges of a bulk crystal in our DFT code (7 atoms): 8 s on 16 vCPUs (Intel Xeon).", "r²SCAN+rVV10 relaxation of a slab in our DFT code, 3 runs (96 to 201 atoms): 54 to 871 s each on 16 vCPUs (AMD EPYC, Intel Xeon).", "r²SCAN+rVV10 single point of a slab in our DFT code (201 atoms): 435 s on 60 vCPUs (Intel Xeon).", "r²SCAN+rVV10 single point of a slab in our DFT code, 2 runs (96 to 105 atoms): 84 to 91 s each on 16 vCPUs (AMD EPYC, Intel Xeon)."]}